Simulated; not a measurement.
{"series": "Mg clusters on Si(111), with one CH₃ on each top Si atom", "what_changes": "the number of atoms", "about": "These values are gathered from the members' own records, and the series may have further members that aren't given here. A pair of members is compared in the methods that have both. The methods disagree on it if two put it in opposite orders, each by more than any stated margin, and it's otherwise too close to tell if one is within that margin. Signs are counted likewise. A percentage is null where the mean size is within the margin. Agreement between methods doesn't show that they're right.", "quantities": [{"quantity": "heaped less flat, for the whole cluster (positive if flat is lower), in eV", "methods_and_checks": ["Slab DFT in our DFT code, on the lowest flat and heaped clusters that a search with learned potentials and DFT found. Each semilocal method relaxed those, and any hybrid's or VASP's values are single points. A positive binding is a gain. One that breaks or much stretches a bond of the slab counts as reacted, and is used only where no other was found, or where most clusters react. A cluster is heaped if an atom sits on top of others, or stands over 1.2 Å above one and clearly further from the slab, so an upright one counts. Any other is called flat, and can be tilted, puckered or even three-dimensional. Either may be a saddle. This method missed our own marks against measurements. In r²SCAN+rVV10, dimers' binding on metals had a median error of 47% (0.09 eV; always guessing the measured median gives 34%), too strong in 6 of 14, with the right sign in 10 of 11 changes over 0.1 eV. Lone atoms' binding, nearly all on metals, had a median error of 26% (0.53 eV; always guessing the measured median gives 15%), too strong in 21 of 26, with the right sign in 48 of 62 changes over 0.1 eV. Whether the flat cluster of six is the lower gave the observed wetting in 50 of 59 pairs, and wrongly said 'wets' in 9 and 'does not wet' in 0, while guessing that metals alone are wetted gets 50. No nitride, silica or passivated face was among these. The search can miss a form's lowest cluster, and the slab, its mesh or a sheet's cell can be too small. A search of twice the effort from another seed, on 25 random pairs whose surface mostly stays intact, ended over 0.1 eV lower for 8 of 129 structures and as much higher for 1 (by at most 1.2 eV, or 11% of that one's binding against free atoms). It found 6 forms that the first hadn't, and missed 3. With a denser mesh (and a metal one layer thicker) or a wider sheet, the binding per atom of 12 clusters of four against free atoms moved by at most 0.09 eV (2%). Heaped less flat moved by at most 0.11 eV (10% of its mean size), but for one case whose new search missed the lowest heap, by 2.0 eV."], "members": [{"member": "2 atoms", "note": "A cluster on top may be only metastable, and bindings can't be compared between metals here.", "r²SCAN+rVV10": 0.12, "PBEsol": 0.06, "rev-vdW-DF2": 0.12, "HSE06+D3(BJ)": 0.2}, {"member": "3 atoms", "note": "A cluster on top may be only metastable, and bindings can't be compared between metals here.", "r²SCAN+rVV10": 0.16, "PBEsol": 0.1, "rev-vdW-DF2": 0.15}, {"member": "4 atoms", "note": "A cluster on top may be only metastable, and bindings can't be compared between metals here. Its own record lists doubts.", "r²SCAN+rVV10": -0.63, "PBEsol": -0.63, "rev-vdW-DF2": -0.37, "HSE06+D3(BJ)": -0.3}, {"member": "5 atoms", "note": "A cluster on top may be only metastable, and bindings can't be compared between metals here. Its own record lists doubts.", "r²SCAN+rVV10": -0.6, "PBEsol": -0.65, "rev-vdW-DF2": -0.33}, {"member": "6 atoms", "note": "A cluster on top may be only metastable, and bindings can't be compared between metals here. Its own record lists doubts.", "r²SCAN+rVV10": -0.32, "PBEsol": -0.41, "rev-vdW-DF2": -0.18, "HSE06+D3(BJ)": -0.06}], "agreement": {"margin": 0.05, "all methods": {"on_each_member's_sign": {"agree": 5, "disagree": 0}, "on_each_pair's_order": {"agree": 8, "disagree": 0, "too_close_to_tell": 2}}, "PBEsol against r²SCAN+rVV10": {"on_each_member's_sign": {"agree": 5, "disagree": 0}, "on_each_pair's_order": {"agree": 8, "disagree": 0, "too_close_to_tell": 2}, "mean_difference": -0.052, "mean_absolute_difference_as_percent_of_the_mean_size": 14.2, "mean_absolute_difference_in_changes_between_members_as_percent_of_their_mean_size": 8.3}, "rev-vdW-DF2 against r²SCAN+rVV10": {"on_each_member's_sign": {"agree": 5, "disagree": 0}, "on_each_pair's_order": {"agree": 8, "disagree": 0, "too_close_to_tell": 2}, "mean_difference": 0.132, "mean_absolute_difference_as_percent_of_the_mean_size": 37.2, "mean_absolute_difference_in_changes_between_members_as_percent_of_their_mean_size": 35.7}, "HSE06+D3(BJ) against r²SCAN+rVV10": {"on_each_member's_sign": {"agree": 3, "disagree": 0}, "on_each_pair's_order": {"agree": 3, "disagree": 0}, "mean_difference": 0.223, "mean_absolute_difference_as_percent_of_the_mean_size": 62.6, "mean_absolute_difference_in_changes_between_members_as_percent_of_their_mean_size": 33.3}}}, {"quantity": "binding of the last atom, against a lone adatom, in eV", "methods_and_checks": ["Slab DFT in our DFT code, on the lowest flat and heaped clusters that a search with learned potentials and DFT found. Each semilocal method relaxed those, and any hybrid's or VASP's values are single points. A positive binding is a gain. One that breaks or much stretches a bond of the slab counts as reacted, and is used only where no other was found, or where most clusters react. A cluster is heaped if an atom sits on top of others, or stands over 1.2 Å above one and clearly further from the slab, so an upright one counts. Any other is called flat, and can be tilted, puckered or even three-dimensional. Either may be a saddle. This method missed our own marks against measurements. In r²SCAN+rVV10, dimers' binding on metals had a median error of 47% (0.09 eV; always guessing the measured median gives 34%), too strong in 6 of 14, with the right sign in 10 of 11 changes over 0.1 eV. Lone atoms' binding, nearly all on metals, had a median error of 26% (0.53 eV; always guessing the measured median gives 15%), too strong in 21 of 26, with the right sign in 48 of 62 changes over 0.1 eV. Whether the flat cluster of six is the lower gave the observed wetting in 50 of 59 pairs, and wrongly said 'wets' in 9 and 'does not wet' in 0, while guessing that metals alone are wetted gets 50. No nitride, silica or passivated face was among these. The search can miss a form's lowest cluster, and the slab, its mesh or a sheet's cell can be too small. A search of twice the effort from another seed, on 25 random pairs whose surface mostly stays intact, ended over 0.1 eV lower for 8 of 129 structures and as much higher for 1 (by at most 1.2 eV, or 11% of that one's binding against free atoms). It found 6 forms that the first hadn't, and missed 3. With a denser mesh (and a metal one layer thicker) or a wider sheet, the binding per atom of 12 clusters of four against free atoms moved by at most 0.09 eV (2%). Heaped less flat moved by at most 0.11 eV (10% of its mean size), but for one case whose new search missed the lowest heap, by 2.0 eV."], "members": [{"member": "2 atoms", "note": "A cluster on top may be only metastable, and bindings can't be compared between metals here.", "r²SCAN+rVV10": 0.15, "PBEsol": 0.18, "rev-vdW-DF2": 0.07, "HSE06+D3(BJ)": 0.18}, {"member": "3 atoms", "note": "A cluster on top may be only metastable, and bindings can't be compared between metals here.", "r²SCAN+rVV10": 0.52, "PBEsol": 0.55, "rev-vdW-DF2": 0.29}, {"member": "4 atoms", "note": "A cluster on top may be only metastable, and bindings can't be compared between metals here. Its own record lists doubts.", "r²SCAN+rVV10": 0.96, "PBEsol": 1.0, "rev-vdW-DF2": 0.56}, {"member": "5 atoms", "note": "A cluster on top may be only metastable, and bindings can't be compared between metals here. Its own record lists doubts.", "r²SCAN+rVV10": 0.46, "PBEsol": 0.51, "rev-vdW-DF2": 0.27}, {"member": "6 atoms", "note": "A cluster on top may be only metastable, and bindings can't be compared between metals here. Its own record lists doubts.", "r²SCAN+rVV10": 0.54, "PBEsol": 0.58, "rev-vdW-DF2": 0.33}], "agreement": {"margin": 0.05, "all methods": {"on_each_member's_sign": {"agree": 5, "disagree": 0}, "on_each_pair's_order": {"agree": 8, "disagree": 0, "too_close_to_tell": 2}}, "PBEsol against r²SCAN+rVV10": {"on_each_member's_sign": {"agree": 5, "disagree": 0}, "on_each_pair's_order": {"agree": 8, "disagree": 0, "too_close_to_tell": 2}, "mean_difference": 0.038, "mean_absolute_difference_as_percent_of_the_mean_size": 7.2, "mean_absolute_difference_in_changes_between_members_as_percent_of_their_mean_size": 2.9}, "rev-vdW-DF2 against r²SCAN+rVV10": {"on_each_member's_sign": {"agree": 5, "disagree": 0}, "on_each_pair's_order": {"agree": 8, "disagree": 0, "too_close_to_tell": 2}, "mean_difference": -0.222, "mean_absolute_difference_as_percent_of_the_mean_size": 42.2, "mean_absolute_difference_in_changes_between_members_as_percent_of_their_mean_size": 40.0}}}, {"quantity": "energy per atom over the bulk metal, in eV", "methods_and_checks": ["Slab DFT in our DFT code, on the lowest flat and heaped clusters that a search with learned potentials and DFT found. Each semilocal method relaxed those, and any hybrid's or VASP's values are single points. A positive binding is a gain. One that breaks or much stretches a bond of the slab counts as reacted, and is used only where no other was found, or where most clusters react. A cluster is heaped if an atom sits on top of others, or stands over 1.2 Å above one and clearly further from the slab, so an upright one counts. Any other is called flat, and can be tilted, puckered or even three-dimensional. Either may be a saddle. This method missed our own marks against measurements. In r²SCAN+rVV10, dimers' binding on metals had a median error of 47% (0.09 eV; always guessing the measured median gives 34%), too strong in 6 of 14, with the right sign in 10 of 11 changes over 0.1 eV. Lone atoms' binding, nearly all on metals, had a median error of 26% (0.53 eV; always guessing the measured median gives 15%), too strong in 21 of 26, with the right sign in 48 of 62 changes over 0.1 eV. Whether the flat cluster of six is the lower gave the observed wetting in 50 of 59 pairs, and wrongly said 'wets' in 9 and 'does not wet' in 0, while guessing that metals alone are wetted gets 50. No nitride, silica or passivated face was among these. The search can miss a form's lowest cluster, and the slab, its mesh or a sheet's cell can be too small. A search of twice the effort from another seed, on 25 random pairs whose surface mostly stays intact, ended over 0.1 eV lower for 8 of 129 structures and as much higher for 1 (by at most 1.2 eV, or 11% of that one's binding against free atoms). It found 6 forms that the first hadn't, and missed 3. With a denser mesh (and a metal one layer thicker) or a wider sheet, the binding per atom of 12 clusters of four against free atoms moved by at most 0.09 eV (2%). Heaped less flat moved by at most 0.11 eV (10% of its mean size), but for one case whose new search missed the lowest heap, by 2.0 eV."], "members": [{"member": "2 atoms", "note": "A cluster on top may be only metastable, and bindings can't be compared between metals here.", "r²SCAN+rVV10": 1.63, "PBEsol": 1.57, "rev-vdW-DF2": 1.22}, {"member": "3 atoms", "note": "A cluster on top may be only metastable, and bindings can't be compared between metals here.", "r²SCAN+rVV10": 1.48, "PBEsol": 1.42, "rev-vdW-DF2": 1.13}, {"member": "4 atoms", "note": "A cluster on top may be only metastable, and bindings can't be compared between metals here. Its own record lists doubts.", "r²SCAN+rVV10": 1.3, "PBEsol": 1.23, "rev-vdW-DF2": 1.02}, {"member": "5 atoms", "note": "A cluster on top may be only metastable, and bindings can't be compared between metals here. Its own record lists doubts.", "r²SCAN+rVV10": 1.29, "PBEsol": 1.22, "rev-vdW-DF2": 1.01}, {"member": "6 atoms", "note": "A cluster on top may be only metastable, and bindings can't be compared between metals here. Its own record lists doubts.", "r²SCAN+rVV10": 1.27, "PBEsol": 1.19, "rev-vdW-DF2": 1.0}], "agreement": {"margin": 0.04, "all methods": {"on_each_member's_sign": {"agree": 5, "disagree": 0}, "on_each_pair's_order": {"agree": 7, "disagree": 0, "too_close_to_tell": 3}}, "PBEsol against r²SCAN+rVV10": {"on_each_member's_sign": {"agree": 5, "disagree": 0}, "on_each_pair's_order": {"agree": 7, "disagree": 0, "too_close_to_tell": 3}, "mean_difference": -0.068, "mean_absolute_difference_as_percent_of_the_mean_size": 4.9, "mean_absolute_difference_in_changes_between_members_as_percent_of_their_mean_size": 5.5}, "rev-vdW-DF2 against r²SCAN+rVV10": {"on_each_member's_sign": {"agree": 5, "disagree": 0}, "on_each_pair's_order": {"agree": 7, "disagree": 0, "too_close_to_tell": 3}, "mean_difference": -0.318, "mean_absolute_difference_as_percent_of_the_mean_size": 22.8, "mean_absolute_difference_in_changes_between_members_as_percent_of_their_mean_size": 38.5}}}]}